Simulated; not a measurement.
{"formula": "CaMn6P4", "space_group": "P-6m2", "property": "magnetic ground state among collinear orders", "method": {"name": "r²SCAN", "program": "dft", "known_error": "On metals of V to Ni other than oxides and halides in our tests, it told rightly whether a magnet has a net moment or is an antiferromagnet in 82 of 96, made strong magnets' net moments 14% too large on average, and gave moments to 13 of 22 that have no magnetic order. Its competing phases and elements may have used any of our builds. Put on one zero, their energies agreed within 0.13 meV per atom in nine of ten, but about one magnetic run in fifty ended in another state."}, "notes": ["The moments are spins alone, and a site's is that within a sphere whose radius is about 0.4 of its atom's shortest bond.", "A label such as Mn1 counts that element's sites, in the structure's order.", "The polarisation is averaged over about 0.1 eV.", "Moments that are too large can reverse the polarisation's sign, as they do in iron.", "In our tests r²SCAN made most magnetic metals' net moments too large, a few by over half. A weak moment can be several times too large, and even a large one may not be real.", "r²SCAN's large moments on Mn made several metals' volumes over 5% too large in our tests."], "caution": "Some of these results are doubtful; see the notes after them.", "structure": {"cell": {"a": 7.164, "c": 3.622}, "sites": [["Ca", "1a", 0, 0, 0], ["Mn", "3j", 0.5377, 0.4623, 0], ["Mn", "3k", 0.2039, 0.7961, 0.5], ["P", "1c", "1/3", "2/3", 0], ["P", "3k", 0.8208, 0.1792, 0.5]], "relaxed_in": "r²SCAN", "starting_structure": "a guess, made by putting other elements into a known structure and scaling its cell"}, "values": {"magnetic_order": "ferrimagnetic", "kind_of_order_is_decided_in_this_method": true, "net_moment_μB_per_formula_unit": 0.41, "magnetisation_T": 0.03, "site_moments_μB": {"Mn1": [3.54, -3.46], "Mn2": [3.22, -3.18]}, "spin_polarisation_at_fermi_level_percent": 22, "list_of_orders": [{"order": "the ground state's order (spins opposed in 2/3 of the Mn1–Mn1 pairs at 2.77 Å, 2/3 of the Mn2–Mn2 pairs at 2.78 Å and 1/3 of the Mn1–Mn2 pairs at 2.87 Å)", "energy_meV_per_magnetic_atom": -133}, {"order": "spins opposed in none of the Mn1–Mn1 pairs at 2.77 Å, none of the Mn2–Mn2 pairs at 2.78 Å and all of the Mn1–Mn2 pairs at 2.87 Å", "energy_meV_per_magnetic_atom": -95}, {"order": "spins opposed in 2/3 of the Mn1–Mn1 pairs at 2.77 Å, 2/3 of the Mn2–Mn2 pairs at 2.78 Å and 2/3 of the Mn1–Mn2 pairs at 2.87 Å", "energy_meV_per_magnetic_atom": -70}, {"order": "parallel spins", "energy_meV_per_magnetic_atom": 0}]}, "ground_state": {"method": "r²SCAN", "program": "dft", "energy_above_hull_meV_per_atom": 84}, "notes_on_the_results": {"notes": ["By their coarse meshes of k-points, the list's energies can be several meV off.", "Spins are opposed in 2/3 of the Mn1–Mn1 pairs at 2.77 Å and in 2/3 of the Mn2–Mn2 pairs at 2.78 Å.", "This is the lowest state found from 27 collinear starts. The list's distances and energies, per Mn, are from rougher runs with fewer k-points, on one structure close to the final one. With the two compared states relaxed and with the full k-points, this state lies 73 meV per Mn below parallel spins. The list leaves out further states, from −52 up.", "By our own fit to the orders' energies, the couplings compete. So a non-collinear order, which this search leaves out, is likely to be lower.", "In its magnetic order, a distortion strains the crystal by up to 0.6% and shifts atoms by up to 0.03 Å, which is averaged out in the structure that is given."]}}